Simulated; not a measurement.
{"reaction": "SiCl(CH3)3 + SiH(OSiH3)3 → Si(CH3)3(Si(OSiH3)3) + HCl", "site": "SiH(OSiH3)3 stands for a hydride. The surface is silica.", "what": "Exchange. It breaks Si–Cl and H–Si, and makes Si–Si and H–Cl.", "about": "In area-selective deposition, unwanted growth often starts at a few sites or flaws of the surface that should stay bare. This is one first reaction at such a site, of a precursor, a fragment of one, an inhibitor, a co-reactant or a by-product. The second reactant is a small molecule that stands for one site of a surface, and its other groups only cap the bonds that would go on into the solid. It's free in the gas, so it lacks the solid's stiffness, crowding and neighbouring sites, and a cap that bends round and binds can set a value or a trend. Each molecule is taken as a monomer, though some dimerise, as many of Al's do. The entropies and rates are those of two free molecules, so they don't give a chance of sticking to a surface. The reaction was listed by rule, so the same pair may react faster in another way, and its molecules may never have been made. A complex may be held by a cap, and needn't be the lowest. Formulas show which atoms were joined at the start, and no multiple bonds.", "method": {"program": "PySCF 2.15.1, in Gaussian basis sets with density fitting. Elements beyond Kr have scalar-relativistic core potentials, and lighter ones no relativity.", "search": "The learned potential OrbMol-v2 searched each molecule's shapes, conformers and spins. It sought the path from random guesses with the bonds half made, and by drawing the free molecules together, and followed each saddle down on both sides. Isomers of one complex are taken to interconvert freely.", "structures": "The lowest few forms of each molecule and the lowest path's saddles were relaxed in ωB97X-D3(BJ), in def2-TZVP with def2-SVP on C and H. So were that path's intermediates, and the reactants' complex and the deepest one where the potential binds them by over 34 kJ/mol, in one whole spin. That functional also gave the harmonic vibrations (by finite differences), the dipoles, the Mayer bond orders and the Hirshfeld charges, whose free atoms are spherical, spin-restricted Hartree–Fock ones.", "energies": "Single points on those structures in def2-TZVPD, with no counterpoise correction. ωB97M-V is the main method, and each molecule has the spin that is lowest in it. Open shells are unrestricted, and so is a singlet saddle, pair's complex or molecule with a partly filled d shell, where ωB97X-D3(BJ) finds that lower. Those states were tested for stability only in that functional, from which the others start. The d⁰ molecules of Cr, Ru and Os were tested too, unless a doubt says otherwise, but are taken as open shells only where all four functionals prefer that by 8 kJ/mol or more, since exact exchange favours it. Other singlet molecules are restricted and untested. r²SCAN has no exact exchange, and usually puts barriers too low. Spin–orbit coupling is left out, but for the levels of free O, OH and halogen atoms, which are from separate first-order PBE0 runs in our DFT code.", "thermal_terms": "Ideal gases at 1 bar, of rigid rotors with unscaled harmonic vibrations, each in one conformer. The entropy of modes under about 100 cm⁻¹ is damped by Grimme's formula. All the methods share these terms.", "rates": "Transition-state theory from the free reactants over each saddle, with Eckart's tunnelling. That is in series with their meeting, as hard spheres 5 Å across, and with the products' parting, by detailed balance with such a meeting (or for a single product, with its falling apart at kT/h). They're forward rates, in the limit of high pressure, with any complex in a steady state. An error of 10 kJ/mol changes one eightfold at 300 °C. The shared entropies' error can be tenfold too, and isn't in the spread."}, "known_errors": ["Against measurements on small molecules, ωB97M-V missed three of our five marks. Its reaction enthalpies are off by 7 kJ/mol on average (8%) in 27 cases with no transition metal, which passed, and by 20 (24%) in 14 with one, which missed. Its 16 rates of abstraction are off threefold on average, which passed. Its 12 other rates are off twentyfold, and their changes between like cases by 106%, which missed. The worst are its only two of transition metals: Ti(NMe2)4 with NH3 is ten million times too slow, for no known reason, and Fe(CO)4 with H2, which changes spin, 20,000 times too fast. Its 20 activation energies are off by 7 kJ/mol (42%), which missed. In that order CCSD(T), which lacks that Ti case, is off by 6%, 16%, elevenfold, eightfold and 21%. Four more cases have no calculated rate. Nearly all the rates are of silanes and germanes, and none is of Mo, W, Ru, Rh or Ir, nor of an exchange between centres, a silylation, an addition to an oxo or a transfer of O.", "In 47 random cases with a rate, most of them small, a separate search from other random starts gave one over ten times higher in 1 (2%), by 300,000 times, and over ten times lower in 2.", "DFT refines only the potential's lowest saddle for a stage, unless that fails. ", "No site's model was checked against a measurement on a surface. So a small difference between two sites may be chance."], "molecules": {"SiCl(CH3)3": {"spin": "singlet", "reacting_bonds": ["Si–Cl 2.08 Å, order 1.09"], "charges_e": ["Si +0.39"], "dipole_D": 2.32, "symmetry_number": 3}, "SiH(OSiH3)3": {"spin": "singlet", "reacting_bonds": ["H–Si 1.47 Å, order 0.97"], "dipole_D": 0.9, "symmetry_number": 3}, "Si(CH3)3(Si(OSiH3)3)": {"spin": "singlet", "reacting_bonds": ["Si–Si 2.32 Å, order 0.89"], "charges_e": ["Si +0.30"], "dipole_D": 0.79, "symmetry_number": 3}, "HCl": {"spin": "singlet", "reacting_bonds": ["H–Cl 1.28 Å, order 0.99"], "dipole_D": 1.26, "symmetry_number": 1}}, "reaction_enthalpy_at_298_K_kJ_mol": {"ωB97M-V": 129.1, "PW6B95-D3(BJ)": 122.1, "PBE0-D3(BJ)": 113.4, "r²SCAN-D4": 124.4, "range": "15.7 kJ/mol, 13% of their mean size", "signs": "agree"}, "of_which_zero_point_kJ_mol": -7.7, "reaction_entropy_at_298_K_J_mol_K": -15.6, "ωB97M-V_reaction_free_energy_at_1_bar_kJ_mol": {"100 °C": 135.7, "200 °C": 138.2, "300 °C": 140.7, "400 °C": 143.3}, "paths": [{"whole_spin": "singlet", "tries": 300, "path": "The lowest found. A lower one may exist.", "stages": [{"saddle_between": "the reactants' complex and the products' complex, by descents on the potential, whose saddle is like this one", "imaginary_mode_cm-1": "818i", "enthalpy_over_the_free_reactants_at_298_K_kJ_mol": {"ωB97M-V": 233.9, "PW6B95-D3(BJ)": 220.8, "PBE0-D3(BJ)": 207.4, "r²SCAN-D4": 206.6, "range": "27.3 kJ/mol, 13% of their mean size", "signs": "agree"}, "of_which_zero_point_kJ_mol": -4.1, "entropy_at_298_K_J_mol_K": -156.0, "parting": ["Si–Cl 3.14 Å, order 0.15", "H–Si 1.69 Å, order 0.36"], "forming": ["Si–Si 2.61 Å, order 0.49", "H–Cl 1.77 Å, order 0.28"], "other_bonds_between_the_two": ["Si–H 1.75 Å, order 0.28", "Cl–Si 3.19 Å, order 0.16"], "charge_on_the_first_reactants_atoms_e": -0.08, "structure_Å": "C 0.00 0.00 0.00; H 0.54 0.83 -0.49; H -1.07 0.22 0.01; H 0.17 -0.91 -0.59; Si 0.65 -0.22 1.72; C 2.50 -0.50 1.67; H 2.94 0.47 1.39; H 2.93 -0.78 2.64; H 2.79 -1.25 0.92; C 0.26 1.10 2.96; H 0.91 1.98 2.77; H 0.48 0.74 3.98; H -0.79 1.40 2.92; Cl -2.35 -0.90 2.35; Si 2.29 -2.22 5.12; H 3.40 -2.93 4.43; H 1.96 -2.91 6.39; H 2.69 -0.82 5.39; O 0.96 -2.20 4.15; Si 0.33 -2.60 2.72; H -0.63 -1.30 2.22; O -0.89 -3.63 2.85; Si -2.42 -3.85 3.47; H -2.67 -2.96 4.62; H -3.44 -3.75 2.41; H -2.39 -5.26 3.97; O 1.42 -3.28 1.73; Si 1.40 -4.69 0.86; H 1.38 -5.85 1.78; H 2.64 -4.70 0.05; H 0.22 -4.72 -0.03"}]}], "rates": {"°C": [100, 200, 300, 400], "log10_rate_constant_cm3_per_molecule_and_s": {"ωB97M-V": [-47.2, -40.3, -35.8, -32.6], "PW6B95-D3(BJ)": [-45.4, -38.9, -34.6, -31.6], "PBE0-D3(BJ)": [-43.5, -37.4, -33.4, -30.5], "r²SCAN-D4": [-43.4, -37.3, -33.3, -30.4], "range": [3.8, 3.0, 2.5, 2.2]}, "ωB97M-V_log10_chance_per_collision": [-37.7, -30.8, -26.3, -23.1], "ωB97M-V_limited_at_300_°C_by": "a saddle", "ωB97M-V_tunnelling_factor_at_the_highest_saddle": [1.6, 1.3, 1.2, 1.1]}, "run_times": ["search over shapes, conformers and spins, with the learned potential OrbMol-v2, 3 runs (2 to 17 atoms): 10 to 73 s each on 4 vCPUs (AMD EPYC).", "ωB97X-D3(BJ) relaxations and vibrations, and single points in four functionals, in PySCF, 2 runs (14 to 17 atoms): 279 to 1,118 s each on 8 vCPUs (AMD EPYC, Intel Xeon).", "search over shapes, conformers and spins, with the learned potential OrbMol-v2 (29 atoms): 183 s on 16 vCPUs (AMD EPYC).", "ωB97X-D3(BJ) relaxations and vibrations, and single points in four functionals, in PySCF (29 atoms): 3,446 s on 16 vCPUs (AMD EPYC).", "ωB97X-D3(BJ) relaxations and vibrations, and single points in four functionals, in PySCF (2 atoms): 8 s on 4 vCPUs (AMD EPYC).", "search for a reaction's path, with the learned potential OrbMol-v2, 2 runs (31 atoms): 891 to 2,453 s each on 16 vCPUs (AMD EPYC, Intel Xeon).", "ωB97X-D3(BJ) saddle search and vibrations, and single points in four functionals, in PySCF (31 atoms): 3,265 s on 32 vCPUs (AMD EPYC)."]}